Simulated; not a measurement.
{"formula": "Fr2KAgF6", "space_group": "Fm-3m", "property": "band gap", "method": {"name": "HSE06, without phonons or spin–orbit coupling, but for the values that name the coupling", "program": "dft", "known_error": "We have no test on such magnets, and in our tests on 44 magnetic insulators of 3d metals HSE06 missed the measured gap by 0.7 eV on average."}, "notes": ["Whether the gap is direct is judged in the zone of the magnetic cell, which is twice as large as the crystal's primitive cell and folds its bands.", "That is with the moments along c, and is only an estimate, since a magnet's band edges may be other states in the two methods.", "The remaining notes are on the crystal's structure and ground state.", "Nearly all the compounds of Fr from which the hull is built are copies of like elements' compounds, so a missing competing phase is likelier than usual.", "r²SCAN can choose the wrong magnetic order, or give one to a crystal that really has none."], "values": {"band_gap_eV": 3.08, "gap_type": "direct", "least_direct_gap_eV": 3.08, "band_gap_with_spin_orbit_eV": 3.06}, "structure": {"cell": {"a": 9.295}, "sites": [["Fr", "8c", 0.25, 0.25, 0.25], ["K", "4a", 0, 0, 0], ["Ag", "4b", 0.5, 0.5, 0.5], ["F", "24e", 0.2758, 0, 0]], "relaxed_in": "r²SCAN", "starting_structure": "a guess, made by putting other elements into another crystal's structure, with its cell estimated from like compounds, by learned potentials and a fit to DFT's volumes"}, "ground_state": {"method": "r²SCAN", "program": "dft", "energy_above_hull_meV_per_atom": 0, "band_gap_eV": 1.54, "band_gap_with_spin_orbit_eV": 1.52, "magnetic_order": "antiferromagnetic"}, "notes_on_the_results": {"notes": ["The gap with spin–orbit coupling is HSE06's, less the 0.02 eV that the coupling takes from the gap in r²SCAN on this structure."]}, "run_times": {"this_property": ["HSE06 single point with band energies (20 atoms, 16 k-points, bands at 2 k-points, spin-polarised): 55 s on 32 vCPUs (Intel Xeon)."]}}